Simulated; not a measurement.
{"formula": "Ta3Mo8", "space_group": "C2/m", "property": "Bader charges", "method": {"name": "r²SCAN, with Bader's analysis of the density", "program": "our DFT code", "known_error": "In our tests on over 100 crystals, our DFT code's and VASP's mean charges of an element differed by 0.01 e in the median, and by about 0.3 e at most, in perchlorates, where our DFT code's match a calculation with all the electrons."}, "notes": ["Sites are numbered by element in the order of the structure's list, and are given only where an element's atoms differ by 0.05 e or more.", "A Bader charge is not an oxidation state: in a salt it's usually smaller, and in an alloy it also counts how the atoms share the space.", "Our own script averages the atoms' charges, and gives any maximum of the density on a bond between two like atoms of a non-metal or metalloid to those atoms.", "Electrons between the atoms, as in an electride, count as an atom's unless the density has a maximum there.", "The values leave out spin–orbit coupling."], "values": {"mean_charges_e": {"Ta": 0.61, "Mo": -0.23}, "charges_of_unlike_sites_e": {"Mo1": -0.29, "Mo2": -0.16, "Mo3": -0.37, "Mo4": -0.09}, "mean_basin_volumes_Å3": {"Ta": 15.2, "Mo": 16.6}}, "structure": {"cell": {"a": 13.147, "b": 4.502, "c": 6.96, "beta": 120.15}, "sites": [["Ta", "2a", 0, 0, 0], ["Ta", "4i", 0.2714, 0, 0.3633], ["Mo", "4i", 0.0879, 0, 0.4566], ["Mo", "4i", 0.1833, 0, 0.9052], ["Mo", "4i", 0.3637, 0, 0.8211], ["Mo", "4i", 0.4565, 0, 0.2714]], "relaxed_in": "r²SCAN", "starting_structure": "a guess, made by putting other elements into another crystal's structure, and relaxing or resizing it with learned potentials"}, "ground_state": {"method": "r²SCAN", "program": "our DFT code", "energy_above_hull_meV_per_atom": 6, "magnetic_order": "none"}, "run_times": {"this_property": ["Our DFT code, r²SCAN single point with Bader charges (11 atoms, 560 k-points): 23 s on 16 vCPUs (AMD EPYC)."]}}